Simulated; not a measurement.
{"formula": "VMoN2", "space_group": "P6_3/mmc", "property": "plasma frequency and Fermi velocity", "method": {"name": "r²SCAN", "program": "The DFT code and BoltzTraP2 26.3.1", "known_error": "In our tests on 28 metals, its plasma frequencies missed the measured ones by 13% in the median and were mostly too high, most of all in the magnets Fe and FeSn, at 1.7 and 2.6 times the measured."}, "notes": ["BoltzTraP2 interpolated the bands from 4048 irreducible k-points. The sums over the Fermi surface are at 300 K, without spin–orbit coupling, averaged over magnetic domains. The plasma frequency is Drude's, unscreened. All electrons are taken to have one mean free path λ, which isn't calculated. Correlations that make electrons heavier are left out.", "These are the figures of the magnetic order that is given, and can change much with that order.", "The remaining notes are on the crystal's structure and ground state.", "r²SCAN can give a metal moments that are too large, or that the real one lacks, and can choose the wrong order."], "caution": "The crystal's structure or ground state is in some doubt; see the notes after the results.", "structure": {"cell": {"a": 2.845, "c": 10.847}, "sites": [["V", "2a", 0, 0, 0], ["Mo", "2b", 0, 0, 0.25], ["N", "4f", "1/3", "2/3", 0.1238]], "relaxed_in": "r²SCAN", "starting_structure": "a guess, made by putting other elements into another crystal's structure, and relaxing or resizing it with learned potentials"}, "values": {"plasma_frequency_eV": 3.69, "rms_fermi_velocity_1e5_m_per_s": 3.72, "resistivity_times_mean_free_path_1e-16_ohm_m2": 14.4, "lowest_plasma_frequency_eV": 3.19, "highest_plasma_frequency_eV": 3.91, "resistivity_times_mean_free_path_along_best_axis_1e-16_ohm_m2": 13.2, "resistivity_times_mean_free_path_along_worst_axis_1e-16_ohm_m2": 17.9}, "ground_state": {"method": "r²SCAN", "program": "dft", "energy_above_hull_meV_per_atom": 38, "magnetic_order": "antiferromagnetic"}, "notes_on_the_results": {"notes": ["The plasma frequency is 3.91 eV in the ab plane and 3.19 along c, with a root mean square of 3.69. On their own k-mesh, these sums have 0.36 states per eV and atom at the Fermi level.", "The resistivity times λ is 13.2 × 10⁻¹⁶ Ω m² in the ab plane and 17.9 along c, with a harmonic mean of 14.4.", "The remaining notes are on the crystal's structure and ground state.", "In its magnetic order, a distortion shifts atoms by up to 0.01 Å, which is averaged out in the structure that is given."]}, "run_times": {"this_property": ["r²SCAN single point with band energies, 14 runs (16 atoms, 900 k-points, spin-polarised): from 24 s (bands at 96 k-points) to 55 s (bands at 798 k-points) on 16 vCPUs (AMD EPYC), summing to 9.7 min.", "BoltzTraP2, band interpolation and Boltzmann transport, 4 runs (16 atoms, 16 bands): from 6 s (96 irreducible k-points) to 18 s (1,596 irreducible k-points) on 4 vCPUs (AMD EPYC), summing to 37 s.", "BoltzTraP2, band interpolation and Boltzmann transport (16 atoms, 16 bands, 4,048 irreducible k-points): 58 s on 32 vCPUs (Intel Xeon).", "Together these used 3.1 vCPU-hours."]}}